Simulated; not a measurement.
{"material": "R-3m LiRhO₂(0001) on R-3m CsICl₂(01-12)", "family": "junctions of semiconductors and insulators", "design": {"substrate": "CsICl2", "film": "LiRhO2", "fit": 1}, "method": "One abrupt interface between two stoichiometric slabs in vacuum, at 0 K, with the film strained to the substrate. Indices are on the axes of each space group's standard setting. Each crystal was relaxed beforehand in r²SCAN+rVV10 in VASP. The learned potential PET-MAD ranked its faces and endings, and with D3 chose the arrangement, and but for magnetic metals and some other magnets set the film's thinning and inner displacements and each slab's far face, which DFT holds as they are. r²SCAN+rVV10 in our DFT code (PAW, 480 eV, dipole correction) relaxed up to 6 Å on each side of the interface, and the same atoms of each slab alone, for up to three pairs of endings. The values are those of the pair with the highest work of separation less the cost of its two cuts, which is the potential's less what the bare slabs gain in DFT. Band edges are those of the unstrained bulk crystals in HSE06, plus any spin–orbit shift from r²SCAN in VASP, lined up by the atoms' potentials in each slab's middle, and followed to the interface along any field there.", "check_against_measurements": {"summary": "The valence offsets were compared with published measurements on 103 pairs, whatever face was measured, and the conduction offsets on 40, many of them derived from measured gaps. They were 0.91 and 0.93 eV off (root mean square). Half of the valence offsets were within 0.38 eV, but 19 missed by over 1 eV, and the worst by 3.9 eV. Sorted afterwards, those with a face that is said to be made neutral by a partly filled plane, or with a warning of a field, did no better than predicting no change, and those with a gap of over 6 eV were about 1.2 eV off. The work and the dipole are unchecked. About a fifth of the library was added after this comparison: most of its magnets, ordered alloys and semimetals, every crystal of over 24 atoms, and those with Pr, Nd or a noble gas.", "properties": {"valence offset": {"bar": "missed, with a mean error in a change of 0.92 eV, against a bar of 0.35 and 1.76 for predicting no change", "least_change_taken_as_resolved": "0.95 eV"}, "conduction offset": {"bar": "missed, with a mean error in a change of 0.70 eV, against a bar of 0.35 and 1.42 for predicting no change", "least_change_taken_as_resolved": "0.95 eV"}}}, "known_limit": "Our DFT code often warns that a k-mesh, which is shifted off Γ, lacks the crystal's symmetry. For 107 bulk crystals with that warning, the HSE06 gaps were within 0.1 eV of VASP's. Its effect on the slabs is untested.", "warnings": ["Nothing tests how far the two crystals would react in time, or whether this interface could be grown. Other faces, endings or oxygen contents can give very different values."], "caution": "Some of these results are doubtful; see the notes after them.", "substrate": {"formula": "CsICl2", "space_group": "R-3m", "lattice_lengths_A": [6.236, 6.236, 12.248], "face": "(01-12)", "cells_in_the_ending": 1, "outer_planes_before_relaxing": "Cl, CsI at 1.7 Å", "on_the_relaxed_bare_face": "each element's outermost atom lies at a depth of 0.0 Å for Cl, 1.6 Å for I and 1.8 Å for Cs", "hse06_gap_eV": 3.21, "r2scan_rvv10_gap_without_spin_orbit_coupling_eV": 2.47, "spin_orbit_coupling_included": true, "bare_ionisation_energy_eV": 6.85, "bare_electron_affinity_eV": 3.65}, "film": {"formula": "LiRhO2", "space_group": "R-3m", "lattice_lengths_A": [3.034, 3.034, 13.973], "face": "(0001)", "cells_in_the_ending": 2, "outer_planes_before_relaxing": "Li, O₂ at 1.2 Å, Rh₂ at 2.3 Å", "on_the_relaxed_bare_face": "each element's outermost atom lies at a depth of 0.0 Å for Li, 0.8 Å for O and 1.8 Å for Rh", "note": "The lattice lengths are the unstrained crystal's, and the bare levels the strained film's.", "hse06_gap_eV": 3.38, "r2scan_rvv10_gap_without_spin_orbit_coupling_eV": 1.85, "spin_orbit_coupling_included": true, "bare_ionisation_energy_eV": 4.05, "bare_electron_affinity_eV": 0.67}, "fit": "4 cells of LiRhO₂(0001) on 1 of CsICl₂(01-12), with [10-10] along [01-1-1], in 33.9 Å² and 84 atoms; the film is strained by +3.6% and +2.8% in the plane and −2.9% along its normal", "values": {"valence_offset_eV": 1.21, "conduction_offset_eV": 1.38, "work_of_separation_J_per_m2": 0.34, "shortest_distance_across_A": 2.49, "interface_dipole_eV": -1.6, "alignment": "staggered (type II), with the lower conduction edge in CsICl₂ and the higher valence edge in LiRhO₂"}, "standard_errors": {}, "definitions": {"valence_offset_eV": "The film's valence edge less the substrate's.", "conduction_offset_eV": "The film's conduction edge less the substrate's.", "work_of_separation_J_per_m2": "The energy to part the interface into two relaxed slabs, with the film still strained.", "shortest_distance_across_A": "The shortest distance between an atom of the substrate and one of the film.", "interface_dipole_eV": "How far joining raises the film's levels against the substrate's, from where a common vacuum level puts them."}, "search": ["the learned potential PET-MAD, with D3's dispersion, relaxed 32 placings, and has a work of separation of 0.56 J/m² for this one", "CsICl₂ ends, before relaxing and in one cell of its face, in Cl, CsI at 1.7 Å", "LiRhO₂(0001) is made neutral by a partly filled outer plane, and ends, before relaxing and in 2 cells of its face, in Li, O₂ at 1.2 Å, Rh₂ at 2.3 Å"], "other_endings": [], "bonding": "shortest distance across 2.49 Å (Li–Cl, the film's atom first); contacts within 1.17 times their covalent radii and 0.7 Å of both atoms' shortest: Li–Cl 5.9 per nm² at 2.49–2.50 Å", "structure": {"cell_A": [[5.444, 0.0, 0.0], [0.0, 6.236, 0.0], [0.0, 0.0, 53.76]], "symbols": "Cl Cs I Cl Cl Cs I Cl Cl Cs I Cl Cl Cs I Cl Cl Cs I Cl Li O O Rh Rh O O Li Li O O Rh Rh O O Li Li O O Rh Rh O O Li Li O O Rh Rh O O Li Li O O Rh Rh O O Li Li O O Rh Rh O O Li Li O O Rh Rh O O Li Li O O Rh Rh O O Li", "substrate_atoms": 20, "positions_from_the_learned_potential_A": [[1.22, 3.11, 7.3], [2.05, 0.01, 9.13], [4.77, 3.12, 8.96], [2.85, 3.12, 10.71], [4.81, 0.01, 11.43], [0.17, 3.12, 13.13], [2.89, 0.0, 13.13], [0.98, 0.0, 14.81], [2.93, 3.12, 15.49], [3.74, 0.0, 17.18], [1.02, 3.12, 17.18], [4.55, 3.12, 18.87], [1.06, 0.0, 19.54], [1.87, 3.12, 21.23], [4.59, 0.0, 21.23], [2.65, 0.01, 23.0], [4.64, 3.13, 23.74], [5.4, 0.01, 25.1], [2.8, 3.12, 25.48], [0.83, 3.13, 27.23], [2.51, 0.01, 46.46], [1.62, 1.57, 45.72], [4.22, 0.01, 45.64], [0.63, 0.01, 44.69], [3.37, 1.57, 44.6], [5.21, 1.57, 43.63], [2.41, 0.01, 43.6], [1.56, 1.57, 42.4], [4.29, 0.02, 42.37], [0.66, 0.01, 41.18], [3.38, 1.57, 41.18], [5.19, 1.57, 40.15], [2.47, 0.01, 40.15], [4.28, 0.01, 39.11], [1.56, 1.57, 39.11], [0.65, 0.01, 37.88], [3.37, 1.57, 37.88], [5.19, 1.57, 36.66], [2.47, 0.01, 36.66], [4.28, 0.01, 35.62], [1.56, 1.57, 35.62], [3.37, 1.57, 34.59], [0.65, 0.01, 34.59], [5.2, 1.58, 33.37], [2.48, 0.02, 33.34], [4.26, 0.01, 32.14], [1.62, 1.57, 32.18], [3.39, 1.57, 31.08], [0.65, 0.02, 31.16], [2.39, 0.01, 30.05], [5.25, 1.58, 30.16], [1.49, 1.66, 29.15], [2.51, 3.13, 46.46], [1.62, 4.69, 45.72], [4.22, 3.13, 45.64], [0.63, 3.13, 44.69], [3.37, 4.69, 44.6], [5.21, 4.69, 43.63], [2.41, 3.13, 43.6], [1.56, 4.69, 42.4], [4.29, 3.14, 42.37], [0.66, 3.13, 41.18], [3.38, 4.69, 41.18], [5.19, 4.69, 40.15], [2.47, 3.13, 40.15], [4.28, 3.13, 39.11], [1.56, 4.69, 39.11], [0.65, 3.13, 37.88], [3.37, 4.69, 37.88], [5.19, 4.69, 36.66], [2.47, 3.13, 36.66], [4.28, 3.13, 35.62], [1.56, 4.69, 35.62], [3.37, 4.69, 34.59], [0.65, 3.13, 34.59], [5.18, 4.72, 33.38], [2.48, 3.14, 33.35], [4.25, 3.13, 32.14], [1.62, 4.69, 32.18], [3.39, 4.7, 31.08], [0.65, 3.13, 31.18], [2.41, 3.13, 30.1], [5.25, 4.69, 30.16], [1.49, 4.6, 29.15]], "relaxed_positions_A": [[1.22, 3.11, 7.3], [2.05, 0.01, 9.13], [4.77, 3.12, 8.96], [2.85, 3.12, 10.71], [4.81, 0.01, 11.43], [0.17, 3.12, 13.13], [2.89, 0.0, 13.13], [0.98, 0.0, 14.81], [2.93, 3.12, 15.49], [3.74, 0.0, 17.18], [1.02, 3.12, 17.18], [4.55, 3.12, 18.87], [1.06, 0.0, 19.54], [1.87, 3.12, 21.23], [4.59, 0.0, 21.23], [2.67, 0.0, 22.93], [4.7, 3.12, 23.6], [5.39, 0.0, 25.17], [2.76, 3.12, 25.45], [0.75, 3.13, 27.26], [2.5, 0.02, 46.47], [1.61, 1.57, 45.73], [4.21, 0.01, 45.64], [0.62, 0.02, 44.69], [3.36, 1.57, 44.61], [5.2, 1.57, 43.64], [2.4, 0.02, 43.61], [1.55, 1.57, 42.41], [4.28, 0.02, 42.38], [0.65, 0.01, 41.18], [3.37, 1.57, 41.18], [5.18, 1.57, 40.15], [2.46, 0.01, 40.15], [4.27, 0.01, 39.12], [1.54, 1.57, 39.12], [0.64, 0.01, 37.89], [3.36, 1.57, 37.89], [5.18, 1.57, 36.66], [2.46, 0.01, 36.66], [4.27, 0.01, 35.63], [1.55, 1.57, 35.63], [3.36, 1.57, 34.6], [0.64, 0.01, 34.6], [5.19, 1.57, 33.37], [2.47, 0.02, 33.33], [4.26, 0.01, 32.1], [1.6, 1.57, 32.13], [3.39, 1.57, 31.06], [0.65, 0.01, 31.11], [2.4, 0.01, 30.03], [5.23, 1.58, 30.13], [1.5, 1.67, 29.14], [2.5, 3.13, 46.47], [1.61, 4.69, 45.73], [4.21, 3.13, 45.64], [0.62, 3.13, 44.69], [3.36, 4.69, 44.61], [5.2, 4.69, 43.64], [2.4, 3.13, 43.61], [1.55, 4.69, 42.41], [4.28, 3.14, 42.38], [0.65, 3.13, 41.18], [3.37, 4.69, 41.18], [5.18, 4.69, 40.15], [2.46, 3.13, 40.15], [4.27, 3.13, 39.12], [1.54, 4.69, 39.12], [0.64, 3.13, 37.89], [3.36, 4.69, 37.89], [5.18, 4.69, 36.66], [2.46, 3.13, 36.66], [4.27, 3.13, 35.63], [1.55, 4.69, 35.63], [3.36, 4.69, 34.6], [0.64, 3.13, 34.6], [5.18, 4.71, 33.37], [2.47, 3.14, 33.34], [4.25, 3.13, 32.11], [1.6, 4.7, 32.13], [3.39, 4.69, 31.06], [0.65, 3.13, 31.13], [2.42, 3.13, 30.08], [5.23, 4.69, 30.13], [1.5, 4.6, 29.14]], "largest_force_eV_per_A": 0.061}, "notes_on_the_results": {"warnings": ["LiRhO₂'s bare levels, and so the dipole, are those of its partly filled plane, and may be far from a real surface's. So may the line-up, where the crystals hardly bond.", "The joined cell has next to no gap in r²SCAN, so the offsets depend on how the states there are filled."]}, "run_times": ["structure search with the learned potential PET-MAD and D3 (84 atoms): 161 s on 16 vCPUs (AMD EPYC).", "r²SCAN+rVV10 potentials and edges of a bulk crystal in our DFT code, 2 runs (4 atoms): 6 to 7 s each on 16 vCPUs (AMD EPYC, Intel Xeon).", "HSE06 band edges of a bulk crystal in our DFT code, 2 runs (4 atoms): 5 to 6 s each on 16 vCPUs (AMD EPYC).", "r²SCAN+rVV10 relaxation of a slab in our DFT code, 3 runs (20 to 84 atoms): 52 to 834 s each on 16 vCPUs (Intel Xeon).", "r²SCAN+rVV10 single point of a slab in our DFT code, 3 runs (20 to 84 atoms): 12 to 90 s each on 16 vCPUs (AMD EPYC, Intel Xeon)."]}